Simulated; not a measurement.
{"series": "Thermal ALD on CoSi₂(110) from Co(iPr-dad)2", "what_changes": "the co-reactant", "about": "These values are gathered from the members' own records, and the series may have further members that aren't given here. A pair of members is compared in the methods that have both. The methods disagree on it if two put it in opposite orders, each by more than any stated margin, and it's otherwise too close to tell if one is within that margin. Signs are counted likewise. A percentage is null where the mean size is within the margin. Agreement between methods doesn't show that they're right.", "quantities": [{"quantity": "the lowest temperature at which the film grows, limited or not, in K", "methods_and_checks": ["Our own mean-field simulations of thermal ALD on one face of the film, every 25 °C from 50 to 650 °C, with rate constants from plane-wave DFT: rev-vdW-DF2's structures and vibrations, and each functional's single points. Doses are 10 Pa of the precursor for 2 s and 100 Pa of each co-reactant for 10 s. optB88-vdW is close kin to rev-vdW-DF2, and RPBE has no dispersion, which can give a molecule a false barrier to landing. The model has only the film's own surface and buries free carbon only where a quantity says so, so it can miss the decomposition that ends a real window. It assumes that by-products never return, so that an uphill cycle can run, that a dose of Si or B limits itself, and that just one layer of a compound film can react in a cycle, and mixes freely. It also assumes that H and a co-reactant's own species don't crowd the precursor's, though in DFT's layers they do. Many windows rest on that, so a note gives rev-vdW-DF2's value with shared crowding where it differs. Each cycle has its own list of steps, whose choice can change a carbon-bearing precursor's growth hundreds of times, and decide whether there is any. A full layer can jam, since a step's products need their whole size in it, which can give a false lack of growth. Growth can be very sensitive to those sizes: making one residue 7% smaller cut one cycle's a hundredfold, and giving fragments that differ only in H their own sizes, in place of one, moved some onsets by over 200 K, in several functionals alike. Growth counts as the film's where it's near its composition, the precursor doesn't go on depositing with its residues, and no one foreign solid stays favoured, with over one atom a nm² of its foreign elements on the face, through all the doses (in unlimited growth, the precursor's) of the last cycle, or of most of the last ones where they swing. One usually is after some dose, so a real film may be impure. Growth doesn't count as self-limited where a longer dose of the precursor, or of a co-reactant with Al or Zn, was found to raise the deposit steeply, to several layers. All four functionals put every checked deposition from a halide, a carbonyl or RuO4 too far uphill, by about half of its enthalpy's mean size, so a lack of growth, or etching, may be false even where they agree. This model missed our pass mark against published processes (70% of each outcome right, and temperatures within 50 K, better than guessing their median and 75% in order). So did an earlier version, whose cases guided its changes. It ran at its own doses, on flat faces, and is fitted to no case, but wasn't built blind to any. Growth counted, self-limited or not, at any temperature that the paper tried, unless one foreign solid stayed favoured. The figures are rev-vdW-DF2's. Its new cases are too few for a pass. Of 6 processes that grew the metal, it grew it in 3, but all of those are just old cases with one more dose. In 6 that grew an oxide or a nitride, it grew no metal, but nothing else either. For 7 precursors, its temperatures of decomposition were a mean 219 K from the published ones (42% of the absolute temperature; +162 K with its sign), or 120 K (23%; +40 K) if their carbon can become graphite, against 85 K for guessing their median. Many of the published ones are only upper bounds, and one is disputed. On the old cases, which are no test of the changes, it grew the metal in 19 of the 24 that did (RPBE in 4, and rev-vdW-DF2 in 2 if every adsorbate crowds every other), and wrongly in 3 of the 11 that didn't. It was off by 78 K (16%; +58 K) in 18 lowest reported temperatures of growth, against 47 K for guessing, and by 267 K (50%; +255 K) in 8 of decomposition, or 126 K (24%; +37 K) with graphite, against 86 K. Temperatures outside 50 to 650 °C count as those ends, and without graphite 9 of the 15 precursors didn't decompose below 650 °C. Most of the processes that grew the metal burn the ligands of Ru, Rh or Ir, and none confirms the model's growth from a chloride, or of a silicide or an aluminide. The model also missed our pass mark on published processes for Co, Cu, Ni, Pt, W and four nitrides, with no silicide or aluminide among them. They were listed beforehand, but the model was then changed after runs on closely related cycles, and a few weren't calculated. In rev-vdW-DF2 it grew the metal in 13 of 15 that did (7 if every adsorbate crowds every other, and 4 in RPBE), though two of those were only a Cu precursor's own decomposition. The count stayed at 13 until more of nitrogen's steps were added, which made it 14, but that came after these results had been seen, so the gain is no test. It grew the metal in just 2 of 12 more that had been set aside as poorer tests. It grew a conducting nitride in 2 of 10 that did, and only from 450 °C. Of 28 that gave an oxide, another nitride or nothing, it wrongly grew the conductor in 11 (4 with that crowding), and nothing in 14. With O₂ or O₃ as the only co-reactant, all 12 processes of Co, Cu, Ni and W really gave oxides, but it gave the metal in 7. It was off by a mean 122 K (23% of the absolute temperature; +89 K with its sign) in 11 lowest reported temperatures of growth, most of all on the nitrides, against 79 K for guessing their median. In 11 temperatures of decomposition, many only bounds and none on Cu or Ni, it was off by 264 K (51%; +264 K), or 135 K (26%; +84 K) with graphite, against 66 K. Those figures count as 650 °C the 2 that didn't grow below that, and the 7 that didn't decompose (1 with graphite)."], "members": [{"member": "Si2Cl6 and then H2", "note": "None up to 923 K in rev-vdW-DF2, optB88-vdW and RPBE. The cycles already deposit from 698 K in rev-vdW-DF2 (solid C) and 698 K in r²SCAN+rVV10 (solid SiC), and only the favouring of that solid keeps this from counting. How much of it would form wasn't calculated. The precursor's carbon has no sink in the model's main runs, so any that stays shuts the face, and limits the growth by assumption. A lack of deposition by the precursor alone, or a window's upper end, is therefore no sign that it's stable. In the other limit, if its carbon can also become graphite with no barrier, which may be too easy, the precursor alone first goes on depositing at 500 °C in rev-vdW-DF2. Only bare C atoms and chains become graphite, so any other fragments can jam the face, and delay that by over 100 K.", "r²SCAN+rVV10": 773.0}, {"member": "Si2H6", "note": "None up to 923 K in rev-vdW-DF2, r²SCAN+rVV10, optB88-vdW and RPBE. The precursor's carbon has no sink in the model's main runs, so any that stays shuts the face, and limits the growth by assumption. A lack of deposition by the precursor alone, or a window's upper end, is therefore no sign that it's stable. In the other limit, if its carbon can also become graphite with no barrier, which may be too easy, the precursor alone first goes on depositing at 500 °C in rev-vdW-DF2. Only bare C atoms and chains become graphite, so any other fragments can jam the face, and delay that by over 100 K."}, {"member": "Si3H8", "note": "None up to 923 K in rev-vdW-DF2, r²SCAN+rVV10, optB88-vdW and RPBE. The precursor's carbon has no sink in the model's main runs, so any that stays shuts the face, and limits the growth by assumption. A lack of deposition by the precursor alone, or a window's upper end, is therefore no sign that it's stable. In the other limit, if its carbon can also become graphite with no barrier, which may be too easy, the precursor alone first goes on depositing at 500 °C in rev-vdW-DF2. Only bare C atoms and chains become graphite, so any other fragments can jam the face, and delay that by over 100 K."}, {"member": "SiCl4 and then H2", "note": "None up to 923 K in rev-vdW-DF2, optB88-vdW and RPBE. The cycles already deposit from 698 K in rev-vdW-DF2 (solid C) and 698 K in r²SCAN+rVV10 (solid SiC), and only the favouring of that solid keeps this from counting. How much of it would form wasn't calculated. The precursor's carbon has no sink in the model's main runs, so any that stays shuts the face, and limits the growth by assumption. A lack of deposition by the precursor alone, or a window's upper end, is therefore no sign that it's stable. In the other limit, if its carbon can also become graphite with no barrier, which may be too easy, the precursor alone first goes on depositing at 500 °C in rev-vdW-DF2. Only bare C atoms and chains become graphite, so any other fragments can jam the face, and delay that by over 100 K. ", "r²SCAN+rVV10": 773.0}, {"member": "SiH2Cl2", "note": "None up to 923 K in rev-vdW-DF2, r²SCAN+rVV10 and RPBE. The cycles already deposit from 848 K in rev-vdW-DF2 (solid C) and 773 K in optB88-vdW (solid C), and only the favouring of that solid keeps this from counting. How much of it would form wasn't calculated. The precursor's carbon has no sink in the model's main runs, so any that stays shuts the face, and limits the growth by assumption. A lack of deposition by the precursor alone, or a window's upper end, is therefore no sign that it's stable. In the other limit, if its carbon can also become graphite with no barrier, which may be too easy, the precursor alone first goes on depositing at 500 °C in rev-vdW-DF2. Only bare C atoms and chains become graphite, so any other fragments can jam the face, and delay that by over 100 K. Near or below the simulated amounts of SiCl*, DFT's layers rebuild the face or react, so their saturation is unsure, and a real face may go on reacting.", "optB88-vdW": 898.0}, {"member": "SiH2I2", "note": "None up to 923 K in rev-vdW-DF2, r²SCAN+rVV10, optB88-vdW and RPBE. The precursor's carbon has no sink in the model's main runs, so any that stays shuts the face, and limits the growth by assumption. A lack of deposition by the precursor alone, or a window's upper end, is therefore no sign that it's stable. In the other limit, if its carbon can also become graphite with no barrier, which may be too easy, the precursor alone first goes on depositing at 500 °C in rev-vdW-DF2. Only bare C atoms and chains become graphite, so any other fragments can jam the face, and delay that by over 100 K. "}, {"member": "SiH3CH3", "note": "None up to 923 K in rev-vdW-DF2, r²SCAN+rVV10, optB88-vdW and RPBE. The precursor's carbon has no sink in the model's main runs, so any that stays shuts the face, and limits the growth by assumption. A lack of deposition by the precursor alone, or a window's upper end, is therefore no sign that it's stable. In the other limit, if its carbon can also become graphite with no barrier, which may be too easy, the precursor alone first goes on depositing at 500 °C in rev-vdW-DF2. Only bare C atoms and chains become graphite, so any other fragments can jam the face, and delay that by over 100 K."}, {"member": "SiH3Cl", "note": "None up to 923 K in rev-vdW-DF2, r²SCAN+rVV10, optB88-vdW and RPBE. The precursor's carbon has no sink in the model's main runs, so any that stays shuts the face, and limits the growth by assumption. A lack of deposition by the precursor alone, or a window's upper end, is therefore no sign that it's stable. In the other limit, if its carbon can also become graphite with no barrier, which may be too easy, the precursor alone first goes on depositing at 500 °C in rev-vdW-DF2. Only bare C atoms and chains become graphite, so any other fragments can jam the face, and delay that by over 100 K. Near or below the simulated amounts of SiCl*, DFT's layers rebuild the face or react, so their saturation is unsure, and a real face may go on reacting."}, {"member": "SiH3N(CH3)2", "note": "None up to 923 K in rev-vdW-DF2, r²SCAN+rVV10, optB88-vdW and RPBE. The precursor's carbon has no sink in the model's main runs, so any that stays shuts the face, and limits the growth by assumption. A lack of deposition by the precursor alone, or a window's upper end, is therefore no sign that it's stable. In the other limit, if its carbon can also become graphite with no barrier, which may be too easy, the precursor alone first goes on depositing at 500 °C in rev-vdW-DF2. Only bare C atoms and chains become graphite, so any other fragments can jam the face, and delay that by over 100 K."}, {"member": "SiH4", "note": "None up to 923 K in rev-vdW-DF2, r²SCAN+rVV10, optB88-vdW and RPBE. The precursor's carbon has no sink in the model's main runs, so any that stays shuts the face, and limits the growth by assumption. A lack of deposition by the precursor alone, or a window's upper end, is therefore no sign that it's stable. In the other limit, if its carbon can also become graphite with no barrier, which may be too easy, the precursor alone first goes on depositing at 500 °C in rev-vdW-DF2. Only bare C atoms and chains become graphite, so any other fragments can jam the face, and delay that by over 100 K."}, {"member": "SiH4 and then H2", "note": "None up to 923 K in RPBE. With shared crowding, none. The cycles already deposit from 698 K in rev-vdW-DF2 (solid SiC), 698 K in r²SCAN+rVV10 (solid SiC) and 723 K in optB88-vdW (solid SiC), and only the favouring of that solid keeps this from counting. How much of it would form wasn't calculated. The precursor's carbon has no sink in the model's main runs, so any that stays shuts the face, and limits the growth by assumption. A lack of deposition by the precursor alone, or a window's upper end, is therefore no sign that it's stable. In the other limit, if its carbon can also become graphite with no barrier, which may be too easy, the precursor alone first goes on depositing at 500 °C in rev-vdW-DF2. Only bare C atoms and chains become graphite, so any other fragments can jam the face, and delay that by over 100 K.", "rev-vdW-DF2": 773.0, "r²SCAN+rVV10": 748.0, "optB88-vdW": 798.0}, {"member": "SiHCl3 and then H2", "note": "None up to 923 K in rev-vdW-DF2, r²SCAN+rVV10, optB88-vdW and RPBE. The precursor's carbon has no sink in the model's main runs, so any that stays shuts the face, and limits the growth by assumption. A lack of deposition by the precursor alone, or a window's upper end, is therefore no sign that it's stable. In the other limit, if its carbon can also become graphite with no barrier, which may be too easy, the precursor alone first goes on depositing at 500 °C in rev-vdW-DF2. Only bare C atoms and chains become graphite, so any other fragments can jam the face, and delay that by over 100 K. Up to 400 °C the film is etched as CoCl2 in only some functionals (400 °C in r²SCAN+rVV10; 375 to 400 °C in optB88-vdW; 400 °C in RPBE), so that may be their error."}]}, {"quantity": "the width of the film's window of self-limited growth up to 400 °C, in K (25 for each temperature in it)", "methods_and_checks": ["Our own mean-field simulations of thermal ALD on one face of the film, every 25 °C from 50 to 650 °C, with rate constants from plane-wave DFT: rev-vdW-DF2's structures and vibrations, and each functional's single points. Doses are 10 Pa of the precursor for 2 s and 100 Pa of each co-reactant for 10 s. optB88-vdW is close kin to rev-vdW-DF2, and RPBE has no dispersion, which can give a molecule a false barrier to landing. The model has only the film's own surface and buries free carbon only where a quantity says so, so it can miss the decomposition that ends a real window. It assumes that by-products never return, so that an uphill cycle can run, that a dose of Si or B limits itself, and that just one layer of a compound film can react in a cycle, and mixes freely. It also assumes that H and a co-reactant's own species don't crowd the precursor's, though in DFT's layers they do. Many windows rest on that, so a note gives rev-vdW-DF2's value with shared crowding where it differs. Each cycle has its own list of steps, whose choice can change a carbon-bearing precursor's growth hundreds of times, and decide whether there is any. A full layer can jam, since a step's products need their whole size in it, which can give a false lack of growth. Growth can be very sensitive to those sizes: making one residue 7% smaller cut one cycle's a hundredfold, and giving fragments that differ only in H their own sizes, in place of one, moved some onsets by over 200 K, in several functionals alike. Growth counts as the film's where it's near its composition, the precursor doesn't go on depositing with its residues, and no one foreign solid stays favoured, with over one atom a nm² of its foreign elements on the face, through all the doses (in unlimited growth, the precursor's) of the last cycle, or of most of the last ones where they swing. One usually is after some dose, so a real film may be impure. Growth doesn't count as self-limited where a longer dose of the precursor, or of a co-reactant with Al or Zn, was found to raise the deposit steeply, to several layers. All four functionals put every checked deposition from a halide, a carbonyl or RuO4 too far uphill, by about half of its enthalpy's mean size, so a lack of growth, or etching, may be false even where they agree. This model missed our pass mark against published processes (70% of each outcome right, and temperatures within 50 K, better than guessing their median and 75% in order). So did an earlier version, whose cases guided its changes. It ran at its own doses, on flat faces, and is fitted to no case, but wasn't built blind to any. Growth counted, self-limited or not, at any temperature that the paper tried, unless one foreign solid stayed favoured. The figures are rev-vdW-DF2's. Its new cases are too few for a pass. Of 6 processes that grew the metal, it grew it in 3, but all of those are just old cases with one more dose. In 6 that grew an oxide or a nitride, it grew no metal, but nothing else either. For 7 precursors, its temperatures of decomposition were a mean 219 K from the published ones (42% of the absolute temperature; +162 K with its sign), or 120 K (23%; +40 K) if their carbon can become graphite, against 85 K for guessing their median. Many of the published ones are only upper bounds, and one is disputed. On the old cases, which are no test of the changes, it grew the metal in 19 of the 24 that did (RPBE in 4, and rev-vdW-DF2 in 2 if every adsorbate crowds every other), and wrongly in 3 of the 11 that didn't. It was off by 78 K (16%; +58 K) in 18 lowest reported temperatures of growth, against 47 K for guessing, and by 267 K (50%; +255 K) in 8 of decomposition, or 126 K (24%; +37 K) with graphite, against 86 K. Temperatures outside 50 to 650 °C count as those ends, and without graphite 9 of the 15 precursors didn't decompose below 650 °C. Most of the processes that grew the metal burn the ligands of Ru, Rh or Ir, and none confirms the model's growth from a chloride, or of a silicide or an aluminide. The model also missed our pass mark on published processes for Co, Cu, Ni, Pt, W and four nitrides, with no silicide or aluminide among them. They were listed beforehand, but the model was then changed after runs on closely related cycles, and a few weren't calculated. In rev-vdW-DF2 it grew the metal in 13 of 15 that did (7 if every adsorbate crowds every other, and 4 in RPBE), though two of those were only a Cu precursor's own decomposition. The count stayed at 13 until more of nitrogen's steps were added, which made it 14, but that came after these results had been seen, so the gain is no test. It grew the metal in just 2 of 12 more that had been set aside as poorer tests. It grew a conducting nitride in 2 of 10 that did, and only from 450 °C. Of 28 that gave an oxide, another nitride or nothing, it wrongly grew the conductor in 11 (4 with that crowding), and nothing in 14. With O₂ or O₃ as the only co-reactant, all 12 processes of Co, Cu, Ni and W really gave oxides, but it gave the metal in 7. It was off by a mean 122 K (23% of the absolute temperature; +89 K with its sign) in 11 lowest reported temperatures of growth, most of all on the nitrides, against 79 K for guessing their median. In 11 temperatures of decomposition, many only bounds and none on Cu or Ni, it was off by 264 K (51%; +264 K), or 135 K (26%; +84 K) with graphite, against 66 K. Those figures count as 650 °C the 2 that didn't grow below that, and the 7 that didn't decompose (1 with graphite)."], "members": [{"member": "Si2Cl6 and then H2", "note": "The precursor's carbon has no sink in the model's main runs, so any that stays shuts the face, and limits the growth by assumption. A lack of deposition by the precursor alone, or a window's upper end, is therefore no sign that it's stable. In the other limit, if its carbon can also become graphite with no barrier, which may be too easy, the precursor alone first goes on depositing at 500 °C in rev-vdW-DF2. Only bare C atoms and chains become graphite, so any other fragments can jam the face, and delay that by over 100 K.", "rev-vdW-DF2": 0.0, "r²SCAN+rVV10": 0.0, "optB88-vdW": 0.0, "RPBE": 0.0}, {"member": "Si2H6", "note": "The precursor's carbon has no sink in the model's main runs, so any that stays shuts the face, and limits the growth by assumption. A lack of deposition by the precursor alone, or a window's upper end, is therefore no sign that it's stable. In the other limit, if its carbon can also become graphite with no barrier, which may be too easy, the precursor alone first goes on depositing at 500 °C in rev-vdW-DF2. Only bare C atoms and chains become graphite, so any other fragments can jam the face, and delay that by over 100 K.", "rev-vdW-DF2": 0.0, "r²SCAN+rVV10": 0.0, "optB88-vdW": 0.0, "RPBE": 0.0}, {"member": "Si3H8", "note": "The precursor's carbon has no sink in the model's main runs, so any that stays shuts the face, and limits the growth by assumption. A lack of deposition by the precursor alone, or a window's upper end, is therefore no sign that it's stable. In the other limit, if its carbon can also become graphite with no barrier, which may be too easy, the precursor alone first goes on depositing at 500 °C in rev-vdW-DF2. Only bare C atoms and chains become graphite, so any other fragments can jam the face, and delay that by over 100 K.", "rev-vdW-DF2": 0.0, "r²SCAN+rVV10": 0.0, "optB88-vdW": 0.0, "RPBE": 0.0}, {"member": "SiCl4 and then H2", "note": "The precursor's carbon has no sink in the model's main runs, so any that stays shuts the face, and limits the growth by assumption. A lack of deposition by the precursor alone, or a window's upper end, is therefore no sign that it's stable. In the other limit, if its carbon can also become graphite with no barrier, which may be too easy, the precursor alone first goes on depositing at 500 °C in rev-vdW-DF2. Only bare C atoms and chains become graphite, so any other fragments can jam the face, and delay that by over 100 K. ", "rev-vdW-DF2": 0.0, "r²SCAN+rVV10": 0.0, "optB88-vdW": 0.0, "RPBE": 0.0}, {"member": "SiH2Cl2", "note": "The precursor's carbon has no sink in the model's main runs, so any that stays shuts the face, and limits the growth by assumption. A lack of deposition by the precursor alone, or a window's upper end, is therefore no sign that it's stable. In the other limit, if its carbon can also become graphite with no barrier, which may be too easy, the precursor alone first goes on depositing at 500 °C in rev-vdW-DF2. Only bare C atoms and chains become graphite, so any other fragments can jam the face, and delay that by over 100 K. Near or below the simulated amounts of SiCl*, DFT's layers rebuild the face or react, so their saturation is unsure, and a real face may go on reacting.", "rev-vdW-DF2": 0.0, "r²SCAN+rVV10": 0.0, "optB88-vdW": 0.0, "RPBE": 0.0}, {"member": "SiH2I2", "note": "The precursor's carbon has no sink in the model's main runs, so any that stays shuts the face, and limits the growth by assumption. A lack of deposition by the precursor alone, or a window's upper end, is therefore no sign that it's stable. In the other limit, if its carbon can also become graphite with no barrier, which may be too easy, the precursor alone first goes on depositing at 500 °C in rev-vdW-DF2. Only bare C atoms and chains become graphite, so any other fragments can jam the face, and delay that by over 100 K. ", "rev-vdW-DF2": 0.0, "r²SCAN+rVV10": 0.0, "optB88-vdW": 0.0, "RPBE": 0.0}, {"member": "SiH3CH3", "note": "The precursor's carbon has no sink in the model's main runs, so any that stays shuts the face, and limits the growth by assumption. A lack of deposition by the precursor alone, or a window's upper end, is therefore no sign that it's stable. In the other limit, if its carbon can also become graphite with no barrier, which may be too easy, the precursor alone first goes on depositing at 500 °C in rev-vdW-DF2. Only bare C atoms and chains become graphite, so any other fragments can jam the face, and delay that by over 100 K.", "rev-vdW-DF2": 0.0, "r²SCAN+rVV10": 0.0, "optB88-vdW": 0.0, "RPBE": 0.0}, {"member": "SiH3Cl", "note": "The precursor's carbon has no sink in the model's main runs, so any that stays shuts the face, and limits the growth by assumption. A lack of deposition by the precursor alone, or a window's upper end, is therefore no sign that it's stable. In the other limit, if its carbon can also become graphite with no barrier, which may be too easy, the precursor alone first goes on depositing at 500 °C in rev-vdW-DF2. Only bare C atoms and chains become graphite, so any other fragments can jam the face, and delay that by over 100 K. Near or below the simulated amounts of SiCl*, DFT's layers rebuild the face or react, so their saturation is unsure, and a real face may go on reacting.", "rev-vdW-DF2": 0.0, "r²SCAN+rVV10": 0.0, "optB88-vdW": 0.0, "RPBE": 0.0}, {"member": "SiH3N(CH3)2", "note": "The precursor's carbon has no sink in the model's main runs, so any that stays shuts the face, and limits the growth by assumption. A lack of deposition by the precursor alone, or a window's upper end, is therefore no sign that it's stable. In the other limit, if its carbon can also become graphite with no barrier, which may be too easy, the precursor alone first goes on depositing at 500 °C in rev-vdW-DF2. Only bare C atoms and chains become graphite, so any other fragments can jam the face, and delay that by over 100 K.", "rev-vdW-DF2": 0.0, "r²SCAN+rVV10": 0.0, "optB88-vdW": 0.0, "RPBE": 0.0}, {"member": "SiH4", "note": "The precursor's carbon has no sink in the model's main runs, so any that stays shuts the face, and limits the growth by assumption. A lack of deposition by the precursor alone, or a window's upper end, is therefore no sign that it's stable. In the other limit, if its carbon can also become graphite with no barrier, which may be too easy, the precursor alone first goes on depositing at 500 °C in rev-vdW-DF2. Only bare C atoms and chains become graphite, so any other fragments can jam the face, and delay that by over 100 K.", "rev-vdW-DF2": 0.0, "r²SCAN+rVV10": 0.0, "optB88-vdW": 0.0, "RPBE": 0.0}, {"member": "SiH4 and then H2", "note": "The precursor's carbon has no sink in the model's main runs, so any that stays shuts the face, and limits the growth by assumption. A lack of deposition by the precursor alone, or a window's upper end, is therefore no sign that it's stable. In the other limit, if its carbon can also become graphite with no barrier, which may be too easy, the precursor alone first goes on depositing at 500 °C in rev-vdW-DF2. Only bare C atoms and chains become graphite, so any other fragments can jam the face, and delay that by over 100 K.", "rev-vdW-DF2": 0.0, "r²SCAN+rVV10": 0.0, "optB88-vdW": 0.0, "RPBE": 0.0}, {"member": "SiHCl3 and then H2", "note": "The precursor's carbon has no sink in the model's main runs, so any that stays shuts the face, and limits the growth by assumption. A lack of deposition by the precursor alone, or a window's upper end, is therefore no sign that it's stable. In the other limit, if its carbon can also become graphite with no barrier, which may be too easy, the precursor alone first goes on depositing at 500 °C in rev-vdW-DF2. Only bare C atoms and chains become graphite, so any other fragments can jam the face, and delay that by over 100 K. Up to 400 °C the film is etched as CoCl2 in only some functionals (400 °C in r²SCAN+rVV10; 375 to 400 °C in optB88-vdW; 400 °C in RPBE), so that may be their error.", "rev-vdW-DF2": 0.0, "r²SCAN+rVV10": 0.0, "optB88-vdW": 0.0, "RPBE": 0.0}], "agreement": {"margin": 25.0, "all methods but RPBE": {"on_each_member's_sign": {"agree": 0, "disagree": 0, "too_close_to_tell": 12}, "on_each_pair's_order": {"agree": 0, "disagree": 0, "too_close_to_tell": 66}}, "all methods": {"on_each_member's_sign": {"agree": 0, "disagree": 0, "too_close_to_tell": 12}, "on_each_pair's_order": {"agree": 0, "disagree": 0, "too_close_to_tell": 66}}, "r²SCAN+rVV10 against rev-vdW-DF2": {"on_each_member's_sign": {"agree": 0, "disagree": 0, "too_close_to_tell": 12}, "on_each_pair's_order": {"agree": 0, "disagree": 0, "too_close_to_tell": 66}, "mean_difference": 0.0, "mean_absolute_difference_as_percent_of_the_mean_size": null, "mean_absolute_difference_in_changes_between_members_as_percent_of_their_mean_size": null}, "optB88-vdW against rev-vdW-DF2": {"on_each_member's_sign": {"agree": 0, "disagree": 0, "too_close_to_tell": 12}, "on_each_pair's_order": {"agree": 0, "disagree": 0, "too_close_to_tell": 66}, "mean_difference": 0.0, "mean_absolute_difference_as_percent_of_the_mean_size": null, "mean_absolute_difference_in_changes_between_members_as_percent_of_their_mean_size": null}, "RPBE against rev-vdW-DF2": {"on_each_member's_sign": {"agree": 0, "disagree": 0, "too_close_to_tell": 12}, "on_each_pair's_order": {"agree": 0, "disagree": 0, "too_close_to_tell": 66}, "mean_difference": 0.0, "mean_absolute_difference_as_percent_of_the_mean_size": null, "mean_absolute_difference_in_changes_between_members_as_percent_of_their_mean_size": null}}}]}